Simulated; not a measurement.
{"material": "perovskite RbTaO₃, stress-free", "wanted": "its energy against competing phases", "series": ["perovskite ATaO₃, stress-free: A changes", "perovskite RbMO₃, stress-free: M changes"], "method": "Plane-wave PAW DFT in VASP 6.6.1 (a patched build, r10), at 0 K and without spin, in a neutral periodic cell, Rb₄Ta₄O₁₂. It has a cutoff of 600 eV, mostly the GW potentials, a correction for Pulay stress, and 16 k-points, moved a quarter of a step off Γ. The learned potential PET-MAD searched for distortions from 34 shaken starts, and PBEsol relaxed its lowest minimum. Each functional relaxed the atoms and the lattice itself, and went on downhill wherever a vibration at Γ was unstable, alone or with a strain, whose stiffness was taken from the learned potential. So only distortions with this cell's period were tried. Each other phase has its own search and relaxations, in a cell and on a k-mesh of its own. The ilmenite-type, 4H hexagonal and defect-pyrochlore cells had no test of their vibrations in DFT. HSE06's energies are for the r²SCAN+rVV10 structures, as PBEsol's on a fine k-mesh plus the hybrid's change from it on a coarse one.", "definitions": "A formula unit is that of the undoped host, RbTaO₃, with its share of any added or missing atoms. Energies have no zero-point or thermal part, and no surfaces. A cell's framework is the bonds of the cations on Ta's sites, up to 1.3 times each one's mean length. The cell counts as its phase while it keeps most of the ideal framework's bonds, gains few others, and keeps roughly its shape, so it may be tilted, distorted, or rebuilt around a dopant. Coordinations are Hoppe's effective ones.", "known_errors": ["These energies have no check against measurements for such oxides.", "In four cases, finer k-meshes moved these energies by up to 1.5 meV per formula unit (6% of that difference), and HSE06's by up to 4 meV (1% of that one).", "The learned potential slightly favours polar forms. Of the first 135 cells that were searched again from another seed, two ended lower, by 1 and 4 meV per formula unit. "], "the ilmenite-type phase's energy over the perovskite one's, in meV per formula unit": {"r²SCAN+rVV10": 56.5, "PBEsol": -58.1, "LDA": 141.6, "HSE06": -286.1, "methods_agree_on_the_sign": "no"}, "the 4H hexagonal phase's energy over the perovskite one's, in meV per formula unit": {"r²SCAN+rVV10": 321.9, "PBEsol": 263.7, "LDA": 429.6, "HSE06": 134.3, "methods_agree_on_the_sign": "yes"}, "the defect-pyrochlore phase's energy over the perovskite one's, in meV per formula unit": {"r²SCAN+rVV10": 26.6, "PBEsol": -44.9, "LDA": 77.0, "HSE06": -211.8, "methods_agree_on_the_sign": "no"}, "each_phase_in_r²SCAN+rVV10": {"perovskite": {"space_group": "Amm2", "a_b_c_A": [4.035, 4.018, 4.04], "volume_per_formula_unit_A3": 65.5, "mean_bond_A_and_coordination": {"Rb": [2.85, 12.0], "Ta": [2.005, 5.8]}, "framework's_bonds": {"ideal": 24, "lost": 0, "new": 0}, "largest_shift_from_an_ideal_site_A": 0.09, "HSE06_gap_eV": 3.6}, "ilmenite-type": {"space_group": "R-3", "a_b_c_A": [5.468, 5.468, 18.629], "volume_per_formula_unit_A3": 80.4, "mean_bond_A_and_coordination": {"Rb": [2.883, 7.0], "Ta": [1.99, 5.9]}, "framework's_bonds": {"ideal": 12, "lost": 0, "new": 0}, "largest_shift_from_an_ideal_site_A": 0.37, "HSE06_gap_eV": 6.04}, "4H hexagonal": {"space_group": "C222_1", "a_b_c_A": [5.933, 5.965, 9.648], "volume_per_formula_unit_A3": 73.8, "mean_bond_A_and_coordination": {"Rb": [3.0, 11.8], "Ta": [1.986, 5.6]}, "framework's_bonds": {"ideal": 24, "lost": 0, "new": 0}, "largest_shift_from_an_ideal_site_A": 0.18, "HSE06_gap_eV": 4.07}, "defect-pyrochlore": {"space_group": "Fd-3m", "a_b_c_A": [10.666, 10.666, 10.666], "volume_per_formula_unit_A3": 75.85, "mean_bond_A_and_coordination": {"Rb": [2.766, 6.0], "Ta": [1.992, 6.0]}, "framework's_bonds": {"ideal": 24, "lost": 0, "new": 0}, "largest_shift_from_an_ideal_site_A": 0.05, "HSE06_gap_eV": 4.81}}, "run_times": ["a search with the learned potential PET-MAD, 4 runs (10 to 20 atoms): 38 to 133 s each on 16 vCPUs (AMD EPYC).", "PBEsol relaxation in VASP, 9 runs (10 to 20 atoms): 49 to 1,151 s each on 16 vCPUs (AMD EPYC, Intel Xeon).", "PBEsol forces on displaced atoms in VASP, 2 runs (20 atoms): 754 to 763 s each on 16 vCPUs (AMD EPYC).", "r²SCAN+rVV10 relaxation in VASP, 5 runs (10 to 20 atoms): 292 to 1,422 s each on 16 vCPUs (AMD EPYC).", "PBEsol permittivity and Born charges by perturbation theory in VASP, 2 runs (20 atoms): 674 to 890 s each on 16 vCPUs (AMD EPYC).", "r²SCAN+rVV10 forces on displaced atoms in VASP, 2 runs (20 atoms): 588 to 729 s each on 16 vCPUs (AMD EPYC).", "r²SCAN+rVV10 relaxation under constant forces in VASP, 2 runs (20 atoms): 908 to 1,383 s each on 16 vCPUs (AMD EPYC).", "r²SCAN+rVV10 levels on a fine mesh in VASP (20 atoms): 467 s on 16 vCPUs (AMD EPYC).", "PBEsol relaxation under constant forces in VASP (20 atoms): 454 s on 16 vCPUs (AMD EPYC).", "PBEsol levels on a fine mesh in VASP, 5 runs (10 to 20 atoms): 98 to 218 s each on 16 vCPUs (AMD EPYC, Intel Xeon).", "LDA relaxation in VASP, 4 runs (10 to 20 atoms): 56 to 700 s each on 16 vCPUs (AMD EPYC).", "LDA forces on displaced atoms in VASP (20 atoms): 296 s on 16 vCPUs (AMD EPYC).", "LDA permittivity and Born charges by perturbation theory in VASP (20 atoms): 632 s on 16 vCPUs (AMD EPYC).", "LDA relaxation under constant forces in VASP (20 atoms): 342 s on 16 vCPUs (AMD EPYC).", "LDA levels on a fine mesh in VASP (20 atoms): 182 s on 16 vCPUs (AMD EPYC).", "HSE06 single point in VASP, 4 runs (10 to 20 atoms): 570 to 1,329 s each on 32 vCPUs (AMD EPYC).", "dielectric-dependent hybrid single point in VASP (20 atoms): 380 s on 32 vCPUs (AMD EPYC).", "PBEsol levels corrected by G₀W₀ in VASP (5 atoms): 1,141 s on 32 vCPUs (AMD EPYC)."]}